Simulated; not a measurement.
{"series": "Diffusion of S along the (10-13)[1-210] symmetric tilt boundary of metals", "what_changes": "the host", "about": "These values are gathered from the members' own records, and the series may have further members that aren't given here. A pair of members is compared in the methods that have both. The methods disagree on it if two put it in opposite orders, each by more than any stated margin, and it's otherwise too close to tell if one is within that margin. Signs are counted likewise. A percentage is null where the mean size is within the margin. Agreement between methods doesn't show that they're right.", "quantities": [{"quantity": "activation energy in the easiest direction, in eV", "methods_and_checks": [{"for": ["Co (hcp)"], "about": "Each activation energy counts from the lowest state in its own cell, so a boundary that binds the mover can have a higher one than the crystal and still carry more. H, B, C, N and O were made to travel only as interstitials. This sort missed its lab check, of activation energies in metals. Differences between guests in one metal were off by 0.41 eV, or 148% of their measured size. Differences between metals' self-diffusion were off by 0.50 eV, or 54% of their measured size. Most guests' measurements are of the triple product, which includes segregation, and were compared with the route's top over the guest in the perfect crystal. The median of three of our higher-energy boundaries stood for a polycrystal. Each was taken in its easiest direction, though a real polycrystal needs the harder ones too."}, {"for": ["Ru (hcp)"], "about": "r²SCAN forms and saddles in the DFT code, from a learned potential's search, with the other methods as single points on those structures, scaled to their own lattices. They're at 0 K, with one defect in a small periodic cell. Each activation energy counts from the lowest state in its own cell, so a boundary that binds the mover can have a higher one than the crystal and still carry more. H, B, C, N and O were made to travel only as interstitials. This sort missed its lab check, of activation energies in metals. Differences between guests in one metal were off by 0.41 eV, or 148% of their measured size. Differences between metals' self-diffusion were off by 0.50 eV, or 54% of their measured size. Most guests' measurements are of the triple product, which includes segregation, and were compared with the route's top over the guest in the perfect crystal. The median of three of our higher-energy boundaries stood for a polycrystal. Each was taken in its easiest direction, though a real polycrystal needs the harder ones too."}], "members": [{"member": "Co (hcp)"}, {"member": "Ru (hcp)", "r²SCAN": 2.09, "PBEsol": 2.19, "RPBE": 1.88}]}, {"quantity": "segregation energy of the lowest state, in eV (negative where it's bound)", "methods_and_checks": [{"for": ["Co (hcp)"], "about": "Each activation energy counts from the lowest state in its own cell, so a boundary that binds the mover can have a higher one than the crystal and still carry more. H, B, C, N and O were made to travel only as interstitials. This sort missed its lab check, of activation energies in metals. Differences between guests in one metal were off by 0.41 eV, or 148% of their measured size. Differences between metals' self-diffusion were off by 0.50 eV, or 54% of their measured size. Most guests' measurements are of the triple product, which includes segregation, and were compared with the route's top over the guest in the perfect crystal. The median of three of our higher-energy boundaries stood for a polycrystal. Each was taken in its easiest direction, though a real polycrystal needs the harder ones too."}, {"for": ["Ru (hcp)"], "about": "r²SCAN forms and saddles in the DFT code, from a learned potential's search, with the other methods as single points on those structures, scaled to their own lattices. They're at 0 K, with one defect in a small periodic cell. Each activation energy counts from the lowest state in its own cell, so a boundary that binds the mover can have a higher one than the crystal and still carry more. H, B, C, N and O were made to travel only as interstitials. This sort missed its lab check, of activation energies in metals. Differences between guests in one metal were off by 0.41 eV, or 148% of their measured size. Differences between metals' self-diffusion were off by 0.50 eV, or 54% of their measured size. Most guests' measurements are of the triple product, which includes segregation, and were compared with the route's top over the guest in the perfect crystal. The median of three of our higher-energy boundaries stood for a polycrystal. Each was taken in its easiest direction, though a real polycrystal needs the harder ones too."}], "members": [{"member": "Co (hcp)"}, {"member": "Ru (hcp)", "r²SCAN": -1.38, "PBEsol": -1.35, "RPBE": -1.25}]}, {"quantity": "activation energy in the easiest direction less the perfect crystal's, in eV", "methods_and_checks": [{"for": ["Co (hcp)"], "about": "Each activation energy counts from the lowest state in its own cell, so a boundary that binds the mover can have a higher one than the crystal and still carry more. H, B, C, N and O were made to travel only as interstitials. This sort missed its lab check, of activation energies in metals. Differences between guests in one metal were off by 0.41 eV, or 148% of their measured size. Differences between metals' self-diffusion were off by 0.50 eV, or 54% of their measured size. Most guests' measurements are of the triple product, which includes segregation, and were compared with the route's top over the guest in the perfect crystal. The median of three of our higher-energy boundaries stood for a polycrystal. Each was taken in its easiest direction, though a real polycrystal needs the harder ones too."}, {"for": ["Ru (hcp)"], "about": "r²SCAN forms and saddles in the DFT code, from a learned potential's search, with the other methods as single points on those structures, scaled to their own lattices. They're at 0 K, with one defect in a small periodic cell. Each activation energy counts from the lowest state in its own cell, so a boundary that binds the mover can have a higher one than the crystal and still carry more. H, B, C, N and O were made to travel only as interstitials. This sort missed its lab check, of activation energies in metals. Differences between guests in one metal were off by 0.41 eV, or 148% of their measured size. Differences between metals' self-diffusion were off by 0.50 eV, or 54% of their measured size. Most guests' measurements are of the triple product, which includes segregation, and were compared with the route's top over the guest in the perfect crystal. The median of three of our higher-energy boundaries stood for a polycrystal. Each was taken in its easiest direction, though a real polycrystal needs the harder ones too."}], "members": [{"member": "Co (hcp)"}, {"member": "Ru (hcp)", "r²SCAN": -0.9, "PBEsol": -1.04, "RPBE": -0.88}]}, {"quantity": "activation energy of that mover's dilute flux in the easiest direction less the perfect crystal's, in eV (with the segregation energy counted)", "methods_and_checks": [{"for": ["Co (hcp)"], "about": "Each activation energy counts from the lowest state in its own cell, so a boundary that binds the mover can have a higher one than the crystal and still carry more. H, B, C, N and O were made to travel only as interstitials. This sort missed its lab check, of activation energies in metals. Differences between guests in one metal were off by 0.41 eV, or 148% of their measured size. Differences between metals' self-diffusion were off by 0.50 eV, or 54% of their measured size. Most guests' measurements are of the triple product, which includes segregation, and were compared with the route's top over the guest in the perfect crystal. The median of three of our higher-energy boundaries stood for a polycrystal. Each was taken in its easiest direction, though a real polycrystal needs the harder ones too."}, {"for": ["Ru (hcp)"], "about": "r²SCAN forms and saddles in the DFT code, from a learned potential's search, with the other methods as single points on those structures, scaled to their own lattices. They're at 0 K, with one defect in a small periodic cell. Each activation energy counts from the lowest state in its own cell, so a boundary that binds the mover can have a higher one than the crystal and still carry more. H, B, C, N and O were made to travel only as interstitials. This sort missed its lab check, of activation energies in metals. Differences between guests in one metal were off by 0.41 eV, or 148% of their measured size. Differences between metals' self-diffusion were off by 0.50 eV, or 54% of their measured size. Most guests' measurements are of the triple product, which includes segregation, and were compared with the route's top over the guest in the perfect crystal. The median of three of our higher-energy boundaries stood for a polycrystal. Each was taken in its easiest direction, though a real polycrystal needs the harder ones too."}], "members": [{"member": "Co (hcp)"}, {"member": "Ru (hcp)", "r²SCAN": -2.28, "PBEsol": -2.4, "RPBE": -2.13}]}]}